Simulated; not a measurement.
{"series": "Substitutional Ta at the basal ⟨a⟩ edge dislocation in hcp elements", "what_changes": "the host", "about": "These values are gathered from the members' own records, and the series may have further members that aren't given here. A pair of members is compared in the methods that have both. The methods disagree on it if two put it in opposite orders, each by more than any stated margin, and it's otherwise too close to tell if one is within that margin. Signs are counted likewise. A percentage is null where the mean size is within the margin. Agreement between methods doesn't show that they're right.", "quantities": [{"quantity": "the binding energy at the best place found, in eV (positive for attraction)", "methods_and_checks": ["Plane-wave PAW DFT, on periodic arrays of dislocations 1 to 4 nm apart. PBEsol relaxed the structures, or RPBE those of Fe, Co and Ni, and the other methods are single points. This kind of calculation narrowly missed its check against measurements. r²SCAN gave 9 of 13 bindings within a factor of 1.5 (median error 18%), while H in Al, N in Fe, O in Ta and Ag in Al were 36 to 70% too weak. Differences between like cases had 13 of 16 signs right, but a median error of 53%, where 50% was allowed. That covers only the hosts Al, Fe, Ni, Cu, Ag, Ta and W."], "members": [{"member": "Co", "note": "Its record lists doubts.", "RPBE": 0.4}, {"member": "Ru"}]}]}